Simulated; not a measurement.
{"formula": "Y5CuBi3", "space_group": "P-62m", "property": "magnetic ground state among collinear orders", "method": {"name": "r²SCAN+rVV10", "program": "dft", "known_error": "On metals with no moment on V to Ni or in an f shell in our tests, it told rightly whether a magnet has a net moment or is an antiferromagnet in 4 of 7, gave moments to 7 of 18 that have no magnetic order, and made weak magnets' moments several times too large. Its competing phases and elements may have used any of our builds. Put on one zero, their energies agreed within 0.13 meV per atom in nine of ten, but about one magnetic run in fifty ended in another state."}, "notes": ["The moments are spins alone, and a site's is that within a sphere whose radius is about 0.4 of its atom's shortest bond.", "A label such as Y1 counts that element's sites, in the structure's order.", "The values with spin–orbit coupling rest on a further run, with no atom moved and the spins started along c. All the others leave it out.", "The polarisation is averaged over about 0.1 eV.", "r²SCAN+rVV10 can give a metal moments that are too large, or that the real one lacks, and can choose the wrong order."], "caution": "Some of these results are doubtful; see the notes after them.", "structure": {"cell": {"a": 9.247, "c": 6.425}, "sites": [["Y", "3f", 0.2437, 0, 0], ["Y", "3g", 0.7376, 0, 0.5], ["Y", "4h", "1/3", "2/3", 0.2506], ["Cu", "2e", 0, 0, 0.2862], ["Bi", "3f", 0.6089, 0, 0], ["Bi", "3g", 0.3834, 0, 0.5]], "relaxed_in": "r²SCAN+rVV10", "starting_structure": "a guess, made by putting other elements into another crystal's structure, and relaxing or resizing it with learned potentials"}, "values": {"magnetic_order": "ferromagnetic", "kind_of_order_is_decided_in_this_method": true, "net_moment_μB_per_formula_unit": 2.18, "magnetisation_T": 0.11, "site_moments_μB": {"Y1": 0.13, "Y2": 0.12, "Y3": 0.34, "Cu": 0.05, "Bi1": -0.03, "Bi2": -0.03}, "spin_polarisation_at_fermi_level_percent": 19, "with_spin_orbit": {"sizes_of_spin_moments_μB": {"Y": {"from": 0.11, "to": 0.34}}, "net_spin_moment_μB_per_formula_unit": 2.16}, "without_it_on_the_same_k_points": {"sizes_of_spin_moments_μB": {"Y": {"from": 0.11, "to": 0.34}}, "net_spin_moment_μB_per_formula_unit": 2.12}, "list_of_orders": [{"order": "parallel spins", "energy_meV_per_magnetic_atom": 0}, {"order": "spins opposed in none of the Y3–Y3 pairs at 3.21 Å and 2/3 at 5.34 Å", "energy_meV_per_magnetic_atom": 5.9}, {"order": "spins opposed in none of the Y3–Y3 pairs at 3.21 Å and all at 5.34 Å", "energy_meV_per_magnetic_atom": 7.3}, {"order": "spins opposed in none of the Y3–Y3 pairs at 3.21 Å and 1/3 at 5.34 Å", "energy_meV_per_magnetic_atom": 10.2}]}, "ground_state": {"method": "r²SCAN+rVV10", "program": "dft", "energy_above_hull_meV_per_atom": 38}, "notes_on_the_results": {"notes": ["By their coarse meshes of k-points, the list's energies can be several meV off.", "This is the lowest state found from 17 collinear starts. The list's distances and energies, per magnetic atom, are from rougher runs with fewer k-points, on the structure relaxed from parallel spins. With the full k-points, and relaxed only where that promised a gain, the best other state lies 7.4 meV per magnetic atom higher. The list leaves out further states, from +11.0 up. The atoms that count as magnetic here are 2/5 of the Y."]}}